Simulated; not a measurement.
{"formula": "Y3Rh2Sn4", "space_group": "C2/m", "property": "plasma frequency and Fermi velocity", "method": {"name": "r²SCAN", "program": "The DFT code and BoltzTraP2 26.3.1", "known_error": "In our tests on 28 metals, its plasma frequencies missed the measured ones by 13% in the median and were mostly too high, most of all in the magnets Fe and FeSn, at 1.7 and 2.6 times the measured."}, "notes": ["BoltzTraP2 interpolated the bands from 264 irreducible k-points. The sums over the Fermi surface are at 300 K, without spin–orbit coupling. The plasma frequency is Drude's, unscreened. All electrons are taken to have one mean free path λ, which isn't calculated. Correlations that make electrons heavier are left out."], "structure": {"cell": {"a": 11.352, "b": 4.528, "c": 8.661, "beta": 108.08}, "sites": [["Y", "2a", 0, 0, 0], ["Y", "4i", 0.3659, 0, 0.3146], ["Rh", "4i", 0.3049, 0, 0.6213], ["Sn", "4i", 0.0833, 0, 0.3906], ["Sn", "4i", 0.2982, 0, 0.9243]], "relaxed_in": "r²SCAN", "starting_structure": "a guess, made by putting other elements into a structure that a learned potential had relaxed, and scaling its cell"}, "values": {"plasma_frequency_eV": 2.73, "rms_fermi_velocity_1e5_m_per_s": 3.58, "resistivity_times_mean_free_path_1e-16_ohm_m2": 26.1, "lowest_plasma_frequency_eV": 2.02, "highest_plasma_frequency_eV": 3.07, "resistivity_times_mean_free_path_along_best_axis_1e-16_ohm_m2": 21.1, "resistivity_times_mean_free_path_along_worst_axis_1e-16_ohm_m2": 43.7}, "ground_state": {"method": "r²SCAN", "program": "dft", "energy_above_hull_meV_per_atom": 37, "magnetic_order": "none"}, "notes_on_the_results": {"notes": ["The plasma frequency is 3.07 eV along b, 2.98 at 15° from a and 2.02 at 15° from the normal to the ab plane, with a root mean square of 2.73. On their own k-mesh, these sums have 0.52 states per eV and atom at the Fermi level.", "The resistivity times λ is 21.1 × 10⁻¹⁶ Ω m² at 16° from a, 22.3 along b and 43.7 at 16° from the normal to the ab plane, with a harmonic mean of 26.1."]}, "run_times": {"this_property": ["r²SCAN single point with band energies, 3 runs (9 atoms, 240 k-points): from 14 s (bands at 113 k-points) to 27 s (bands at 264 k-points) on 16 vCPUs (Intel Xeon), summing to 66 s.", "BoltzTraP2, band interpolation and Boltzmann transport, 2 runs (9 atoms, 6 bands): 3 s (113 irreducible k-points) and 3 s (264 irreducible k-points) on 4 vCPUs (AMD EPYC).", "Together these used 18 vCPU-minutes."]}}